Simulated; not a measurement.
{"series": "A film of a tetragonal (P4₂/nmc) fluorite-type crystal (100), 8 cation planes thick, at the polar bulk's lattice, between Rh(110) electrodes", "what_changes": "the film", "about": "These values are gathered from the members' own records, and the series may have further members that aren't given here. A pair of members is compared in the methods that have both. The methods disagree on it if two put it in opposite orders, each by more than any stated margin, and it's otherwise too close to tell if one is within that margin. Signs are counted likewise. A percentage is null where the mean size is within the margin. Agreement between methods doesn't show that they're right.", "quantities": [{"quantity": "the mean of the two faces' electron barriers, with HSE06's band edges, in eV", "methods_and_checks": ["Each is a shorted, periodic stack at 0 K, relaxed in r²SCAN+rVV10 in VASP from one domain, with interfaces that the learned potential PET-MAD proposed. The other methods are single points on that structure. The electrodes are strained onto the film, by amounts and in cells that can differ between members. An alloy is one ordered arrangement. A stack with an electrode of pure Fe, Co or Ni has collinear spin, and any other has no spin, even if it's magnetic. A barrier is the distance from the Fermi level to the film's band edge, extrapolated to its outermost cations along the straight line of the electrostatic potential at its middle's atoms, whose slope is the field. In a polar (001) fluorite that line is fitted with a tail from each face, which falls to 31% a plane, so its field is the one that the middle would have without the faces' distortions. The values with HSE06's edges are r²SCAN+rVV10's, moved by HSE06's shift of the edge in the film's bulk, so for one bulk their changes are r²SCAN+rVV10's own. These ideal interfaces miss our marks against measured ones, which are rough, oxidised and full of defects. Our 52 barriers with HSE06's edges are a mean of 0.6 eV (28%) off, counting three that we couldn't calculate as wholly wrong, and their changes between electrodes 0.47 eV (94%), with 71% of signs right. In GaN the Fermi level always came out too near the valence band, by up to 1.2 eV. In our own tests, HSE06 in the whole stack differed from its edges alone by a mean of 0.15 eV, and by up to 0.7 (25%). An electrode twice as thick moved two stacks' barriers by up to 0.07 eV (3%), and Quantum ESPRESSO matched VASP's PBEsol barriers to a mean of 0.01 eV (under 1%). Faces of nearly the same energy can have very different barriers, and the search can miss a lower one. Between HfO₂, Hf₀.₅Zr₀.₅O₂ and ZrO₂ on one electrode, beyond the usual shift between those films, 30% of the barriers differed by over 0.25 eV (14% of their mean), and the worst by 2.5 eV, which can reverse the change on switching. So such a difference may come from the face that was found, and not from the film or electrode."], "members": [{"member": "HfO₂", "note": "Its cell has 79 Å², with an electrode strained by up to 3%. The film is reconstructed at a face, which can move a barrier by several tenths of an eV.", "HSE06's edges on r²SCAN+rVV10's line-up": 2.62}, {"member": "ZrO₂", "note": "Its cell has 80 Å², with an electrode strained by up to 2%. The film is reconstructed at a face, which can move a barrier by several tenths of an eV.", "HSE06's edges on r²SCAN+rVV10's line-up": 2.21}]}, {"quantity": "the mean of the two faces' electron barriers, in eV", "methods_and_checks": ["Each is a shorted, periodic stack at 0 K, relaxed in r²SCAN+rVV10 in VASP from one domain, with interfaces that the learned potential PET-MAD proposed. The other methods are single points on that structure. The electrodes are strained onto the film, by amounts and in cells that can differ between members. An alloy is one ordered arrangement. A stack with an electrode of pure Fe, Co or Ni has collinear spin, and any other has no spin, even if it's magnetic. A barrier is the distance from the Fermi level to the film's band edge, extrapolated to its outermost cations along the straight line of the electrostatic potential at its middle's atoms, whose slope is the field. In a polar (001) fluorite that line is fitted with a tail from each face, which falls to 31% a plane, so its field is the one that the middle would have without the faces' distortions. These ideal interfaces miss our marks against measured ones, which are rough, oxidised and full of defects. Our 52 barriers with HSE06's edges are a mean of 0.6 eV (28%) off, counting three that we couldn't calculate as wholly wrong, and their changes between electrodes 0.47 eV (94%), with 71% of signs right. In GaN the Fermi level always came out too near the valence band, by up to 1.2 eV. In our own tests, HSE06 in the whole stack differed from its edges alone by a mean of 0.15 eV, and by up to 0.7 (25%). An electrode twice as thick moved two stacks' barriers by up to 0.07 eV (3%), and Quantum ESPRESSO matched VASP's PBEsol barriers to a mean of 0.01 eV (under 1%). Faces of nearly the same energy can have very different barriers, and the search can miss a lower one. Between HfO₂, Hf₀.₅Zr₀.₅O₂ and ZrO₂ on one electrode, beyond the usual shift between those films, 30% of the barriers differed by over 0.25 eV (14% of their mean), and the worst by 2.5 eV, which can reverse the change on switching. So such a difference may come from the face that was found, and not from the film or electrode."], "members": [{"member": "HfO₂", "note": "Its cell has 79 Å², with an electrode strained by up to 3%. The film is reconstructed at a face, which can move a barrier by several tenths of an eV.", "r²SCAN+rVV10": 2.24, "PBEsol": 1.93, "LDA": 1.85, "RPBE": 2.11, "TASK": 2.72}, {"member": "ZrO₂", "note": "Its cell has 80 Å², with an electrode strained by up to 2%. The film is reconstructed at a face, which can move a barrier by several tenths of an eV.", "r²SCAN+rVV10": 1.78, "PBEsol": 1.5, "LDA": 1.47, "RPBE": 1.56, "TASK": 2.09}], "agreement": {"margin": 0.05, "all methods": {"on_each_member's_sign": {"agree": 2, "disagree": 0}, "on_each_pair's_order": {"agree": 1, "disagree": 0}}, "PBEsol against r²SCAN+rVV10": {"on_each_member's_sign": {"agree": 2, "disagree": 0}, "on_each_pair's_order": {"agree": 1, "disagree": 0}, "mean_difference": -0.295, "mean_absolute_difference_as_percent_of_the_mean_size": 14.7, "mean_absolute_difference_in_changes_between_members_as_percent_of_their_mean_size": 6.5}, "LDA against r²SCAN+rVV10": {"on_each_member's_sign": {"agree": 2, "disagree": 0}, "on_each_pair's_order": {"agree": 1, "disagree": 0}, "mean_difference": -0.35, "mean_absolute_difference_as_percent_of_the_mean_size": 17.4, "mean_absolute_difference_in_changes_between_members_as_percent_of_their_mean_size": 17.4}, "RPBE against r²SCAN+rVV10": {"on_each_member's_sign": {"agree": 2, "disagree": 0}, "on_each_pair's_order": {"agree": 1, "disagree": 0}, "mean_difference": -0.175, "mean_absolute_difference_as_percent_of_the_mean_size": 8.7, "mean_absolute_difference_in_changes_between_members_as_percent_of_their_mean_size": 19.6}, "TASK against r²SCAN+rVV10": {"on_each_member's_sign": {"agree": 2, "disagree": 0}, "on_each_pair's_order": {"agree": 1, "disagree": 0}, "mean_difference": 0.395, "mean_absolute_difference_as_percent_of_the_mean_size": 19.7, "mean_absolute_difference_in_changes_between_members_as_percent_of_their_mean_size": 37.0}}}, {"quantity": "the energy over the polar capacitor's, in meV per formula unit", "methods_and_checks": ["Each is a shorted, periodic stack at 0 K, relaxed in r²SCAN+rVV10 in VASP from one domain, with interfaces that the learned potential PET-MAD proposed. The other methods are single points on that structure. The electrodes are strained onto the film, by amounts and in cells that can differ between members. An alloy is one ordered arrangement. A stack with an electrode of pure Fe, Co or Ni has collinear spin, and any other has no spin, even if it's magnetic. These energies have no measured values to be checked against. Faces of nearly the same energy can have very different barriers, and the search can miss a lower one. Between HfO₂, Hf₀.₅Zr₀.₅O₂ and ZrO₂ on one electrode, beyond the usual shift between those films, 30% of the barriers differed by over 0.25 eV (14% of their mean), and the worst by 2.5 eV, which can reverse the change on switching. So such a difference may come from the face that was found, and not from the film or electrode."], "members": [{"member": "HfO₂", "note": "Its cell has 79 Å², with an electrode strained by up to 3%. The film is reconstructed at a face, which can move a barrier by several tenths of an eV.", "r²SCAN+rVV10": 83.73, "PBEsol": 74.19, "LDA": 82.74, "RPBE": 40.41}, {"member": "ZrO₂", "note": "Its cell has 80 Å², with an electrode strained by up to 2%. The film is reconstructed at a face, which can move a barrier by several tenths of an eV.", "r²SCAN+rVV10": 47.82, "PBEsol": 49.93, "LDA": 54.79, "RPBE": 26.1}], "agreement": {"margin": 3.0, "all methods": {"on_each_member's_sign": {"agree": 2, "disagree": 0}, "on_each_pair's_order": {"agree": 1, "disagree": 0}}, "PBEsol against r²SCAN+rVV10": {"on_each_member's_sign": {"agree": 2, "disagree": 0}, "on_each_pair's_order": {"agree": 1, "disagree": 0}, "mean_difference": -3.72, "mean_absolute_difference_as_percent_of_the_mean_size": 8.9, "mean_absolute_difference_in_changes_between_members_as_percent_of_their_mean_size": 32.4}, "LDA against r²SCAN+rVV10": {"on_each_member's_sign": {"agree": 2, "disagree": 0}, "on_each_pair's_order": {"agree": 1, "disagree": 0}, "mean_difference": 2.99, "mean_absolute_difference_as_percent_of_the_mean_size": 6.1, "mean_absolute_difference_in_changes_between_members_as_percent_of_their_mean_size": 22.2}, "RPBE against r²SCAN+rVV10": {"on_each_member's_sign": {"agree": 2, "disagree": 0}, "on_each_pair's_order": {"agree": 1, "disagree": 0}, "mean_difference": -32.5, "mean_absolute_difference_as_percent_of_the_mean_size": 49.4, "mean_absolute_difference_in_changes_between_members_as_percent_of_their_mean_size": 60.2}}}]}